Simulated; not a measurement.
{"title": "Diffusion of Zn through ZrSi₂, as an interstitial", "series": ["Guests in ZrSi₂, between the sites", "Zn in silicides, between the sites"], "method": "Plane-wave PAW DFT in our DFT code, in a neutral periodic cell of the ideal crystal, of fixed size, at 0 K, with no zero-point energy or spin–orbit coupling. The learned potential PET-MAD-S 1.6 proposed starting structures, and gives none of the values. r²SCAN relaxed them with quicker settings: a 2×2×2 k-mesh, a smearing of 0.2 eV, coarser grids, larger cores for a host's late metals, and plane waves that fade out around 390 eV. r²SCAN's energies are single points at those structures, on a 5×5×5 mesh (interpolated from a coarser one) with that cutoff at 390 eV and a search for lower electronic and magnetic states, and are extrapolated from a smearing of 0.1 eV to none. PBEsol, RPBE and optB86b-vdW gave single points on the coarse mesh, with spin only where r²SCAN has moments and with those structures stretched to each one's own lattice, and take r²SCAN's correction for the mesh.", "search": "The potential found 12 forms and tried 75 paths between them. r²SCAN then made 11 relaxations, screened the saddles that could matter by single points, and made 4 climbing-image elastic bands, from bent starts. No saddle's vibrations were calculated. The search lets the guest push out a host atom that stays near, but adds no other defect to the ideal crystal. This is diffusion through the perfect lattice, while in a real film grain boundaries are often much faster.", "definitions": "The migration barrier is the highest saddle of the lowest path found on which the guest can travel without end, over the defect's lowest form. The highest saddle over the guest's own element is the solution energy plus the barrier. The guest comes from hexagonal close-packed Zn. A relaxation volume is by how much the defect would swell the crystal at a fixed shape (which the bulk modulus also assumes), and directions are on the conventional cell's three axes.", "known_errors": "Interstitials' barriers in compounds haven't been checked against measurements. In tests, a final mesh 1.6 times as dense moved 9 barriers by 0.01 eV on average (0.4% of their size, and 0.03 eV at most), and 21 vacancies' formation energies by 0.03 eV on average (1.4% of their size, and 0.13 eV at most). Cells of twice the size moved 14 barriers by 0.09 eV on average (3.0% of their size, and 0.39 eV at most), and 12 vacancies' formation energies by 0.07 eV on average (2.3% of their size, and 0.29 eV at most). VASP in our DFT code's place moved 7 barriers by 0.01 eV on average (0.3% of their size, and 0.02 eV at most), and 4 vacancies' formation energies by 0.01 eV on average (0.3% of their size, and 0.02 eV at most). The search can miss a lower path or form. Of 53 routes that a test searched again, twice as hard and with other potentials, 4 ended with a saddle or a resting form over 0.1 eV lower, and 2 with one that much higher, by up to 23% of the barrier. ", "host": {"name": "ZrSi₂", "structure": "ZrSi₂ type (C49)", "space_group": "Cmcm (63)", "r²SCAN lattice constants, Å": [3.688, 14.868, 3.666], "r²SCAN bulk modulus, GPa": 133, "supercell": "120 sites, at least 13.93 Å from their images", "formation energy, eV per atom": {"r²SCAN": -0.66, "PBEsol": -0.76, "RPBE": -0.63, "optB86b-vdW": -0.67}, "r²SCAN mean Bader charges, e": {"Zr": 1.44, "Si": -0.72}, "r²SCAN chemical potentials, in eV from the pure elements'": {"Zr-rich (where Si vacancies cost nothing)": {"Zr": -0.4, "Si": -0.79}, "Si-rich": {"Zr": -1.99, "Si": 0.0}}}, "values": {"migration barrier, eV": {"r²SCAN": 1.53, "PBEsol": 1.54, "RPBE": 1.41, "optB86b-vdW": 1.53}, "solution energy, eV": {"r²SCAN": 2.05, "PBEsol": 2.1, "RPBE": 2.17, "optB86b-vdW": 2.15}, "highest saddle over the guest's own element, eV": {"r²SCAN": 3.57, "PBEsol": 3.63, "RPBE": 3.57, "optB86b-vdW": 3.69}, "directions": "That barrier is for travel within the (0 1 0) plane or any equivalent.", "migration barrier in all three dimensions (an upper bound), eV": {"r²SCAN": 4.3, "PBEsol": 4.3, "RPBE": 4.07, "optB86b-vdW": 4.01}, "agreement": "r²SCAN, PBEsol, RPBE and optB86b-vdW put the migration barrier from 1.41 to 1.54 eV, a spread of 8% of r²SCAN's value."}, "rates": {"about": "Each is log₁₀ of a rate in s⁻¹, as ν exp(−E/kT) with that functional's energy. ν is 4.3 THz, the frequency in a sine-shaped well of the limiting hop's r²SCAN height, length and mass. That leaves out the entropy and the number of equivalent hops, which can add two or more decades, and an error of 0.1 eV is 0.75 decades at 400 °C.", "one interstitial's passages over the highest saddle": {"100 °C": {"r²SCAN": -8.0, "PBEsol": -8.1, "RPBE": -6.4, "optB86b-vdW": -8.1}, "400 °C": {"r²SCAN": 1.2, "PBEsol": 1.1, "RPBE": 2.1, "optB86b-vdW": 1.2}, "800 °C": {"r²SCAN": 5.5, "PBEsol": 5.4, "RPBE": 6.0, "optB86b-vdW": 5.4}}}, "the lowest form, in r²SCAN": {"form": "The guest lies off the sites, 2.04 Å from the nearest.", "guest's nearest atoms' distances, Å": {"Si": [2.31, 2.33, 2.33, 2.34, 2.34], "Zr": [2.9, 2.9, 2.9, 2.9, 2.98]}, "guest's Bader charge, e": -0.4, "guest's Bader volume, Å³": 12.7, "guest's moment, μB": 0.0, "relaxation volume, Å³": 15.4, "atoms around the guest (x y z from it, Å)": "Si 0.00 -2.31 0.00; Si 0.00 0.94 2.13; Si 0.00 0.94 -2.13; Si -2.14 0.95 0.00; Si 2.14 0.95 0.00; Zr -1.85 -1.25 -1.85; Zr 1.85 -1.25 -1.85; Zr -1.85 -1.25 1.85; Zr 1.85 -1.25 1.85; Zr 0.00 2.98 0.00"}, "the highest saddle, in r²SCAN": {"on a hop in which": "the guest moves 2.04 Å and an atom of Si moves 2.0 Å", "guest's nearest atoms' distances, Å": {"Si": [2.27, 2.4, 2.43, 2.44, 2.67], "Zr": [2.7, 2.74, 2.92]}, "guest's Bader charge, e": -0.24, "guest's Bader volume, Å³": 13.9, "guest's moment, μB": 0.0, "relaxation volume, Å³": 18.1, "atoms around the guest (x y z from it, Å)": "Si 0.63 0.75 2.05; Si 0.91 0.72 -2.10; Si -1.30 1.42 -1.49; Si 0.57 -2.37 -0.06; Si 2.56 0.72 -0.06; Zr -1.25 -1.50 1.87; Zr -1.25 -1.43 -1.97; Zr 0.63 2.85 -0.09; Zr 2.45 -1.44 1.78; Zr 2.46 -1.45 -1.89"}, "path": {"about": "Energies here are r²SCAN's with the quicker settings, over form A, which is the lowest with the final ones. These hops can be repeated without end, and each round advances the guest by 3.69 Å along [1 0 0] on average.", "forms": {"A": {"energy, eV": 0.0, "form": "The guest lies off the sites, 2.04 Å from the nearest."}, "B": {"energy, eV": 0.6, "form": "The guest is on a site of Si, 0.31 Å from its centre. An atom of Si lies off the sites, 2.31 Å from the guest."}}, "hops": [{"from": "A", "to": "B", "in which": "the guest moves 2.04 Å and an atom of Si moves 2.0 Å", "top, eV": 1.5}, {"from": "B", "to": "A", "in which": "the guest moves 2.04 Å and an atom of Si moves 2.0 Å", "top, eV": 1.5}]}, "run_times": ["r²SCAN relaxation of the perfect supercell, in our DFT code (120 atoms): 83 s on 16 vCPUs (AMD EPYC).", "r²SCAN single points at the full cutoff, on the fine mesh with a search for lower electronic states, and on the coarse mesh, in our DFT code, 5 runs (120 to 121 atoms): 27 to 34 s each on one H100.", "single points in PBEsol, RPBE, optB86b-vdW, in our DFT code, 2 runs (120 to 121 atoms): 9 to 20 s each on one H100.", "relaxations of a reference crystal or molecule in each functional, in our DFT code, 8 runs (2 to 8 atoms): 5 to 55 s each on 8 vCPUs (AMD EPYC).", "a search for forms and paths with the learned potential PET-MAD-S 1.6, which only proposes structures, 2 runs (121 atoms): 1,208 to 1,627 s each on 8 vCPUs (AMD EPYC).", "a stretch of the search for the lowest path, which is many r²SCAN relaxations and elastic bands, in our DFT code (121 atoms): 119 s on one H100."]}